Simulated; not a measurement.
{"series": "Diffusion of Se along grain boundaries of Ag (fcc)", "what_changes": "the boundary", "about": "These values are gathered from the members' own records, and the series may have further members that aren't given here. A pair of members is compared in the methods that have both. The methods disagree on it if two put it in opposite orders, each by more than any stated margin, and it's otherwise too close to tell if one is within that margin. Signs are counted likewise. A percentage is null where the mean size is within the margin. Agreement between methods doesn't show that they're right.", "quantities": [{"quantity": "activation energy in the easiest direction, in eV", "methods_and_checks": ["r²SCAN forms and saddles in the DFT code, from a learned potential's search, with the other methods as single points on those structures, scaled to their own lattices. They're at 0 K, with one defect in a small periodic cell. Each activation energy counts from the lowest state in its own cell, so a boundary that binds the mover can have a higher one than the crystal and still carry more. H, B, C, N and O were made to travel only as interstitials. This sort missed its lab check, of activation energies in metals. Differences between guests in one metal were off by 0.41 eV, or 148% of their measured size. Differences between metals' self-diffusion were off by 0.50 eV, or 54% of their measured size. Most guests' measurements are of the triple product, which includes segregation, and were compared with the route's top over the guest in the perfect crystal. The median of three of our higher-energy boundaries stood for a polycrystal. Each was taken in its easiest direction, though a real polycrystal needs the harder ones too."], "members": [{"member": "Σ9 (221)[1-10] symmetric tilt boundary", "r²SCAN": 0.57, "PBEsol": 0.66, "RPBE": 0.45}, {"member": "Σ5 (310)[001] symmetric tilt boundary", "note": "For Se as an interstitial, or on a site beside an interstitial Ag atom, at the boundary: its highest hop along [001] moves 5 atoms at once, by 8.5 Å in all, in a cell only 10.5 Å wide, so its barrier may depend on that width.", "r²SCAN": 0.59, "PBEsol": 0.68, "RPBE": 0.52}, {"member": "Σ5 (210)[001] symmetric tilt boundary", "note": "This cell has three times the area of our usual one for this boundary, in which a defect can join its own image, so other movers' values in that one aren't strictly comparable.", "r²SCAN": 0.75, "PBEsol": 0.86, "RPBE": 0.61}], "agreement": {"margin": 0.05, "all methods": {"on_each_member's_sign": {"agree": 3, "disagree": 0}, "on_each_pair's_order": {"agree": 2, "disagree": 0, "too_close_to_tell": 1}}, "PBEsol against r²SCAN": {"on_each_member's_sign": {"agree": 3, "disagree": 0}, "on_each_pair's_order": {"agree": 2, "disagree": 0, "too_close_to_tell": 1}, "mean_difference": 0.0967, "mean_absolute_difference_as_percent_of_the_mean_size": 15.2, "mean_absolute_difference_in_changes_between_members_as_percent_of_their_mean_size": 11.1}, "RPBE against r²SCAN": {"on_each_member's_sign": {"agree": 3, "disagree": 0}, "on_each_pair's_order": {"agree": 2, "disagree": 0, "too_close_to_tell": 1}, "mean_difference": -0.11, "mean_absolute_difference_as_percent_of_the_mean_size": 17.3, "mean_absolute_difference_in_changes_between_members_as_percent_of_their_mean_size": 38.9}}}, {"quantity": "segregation energy of the lowest state, in eV (negative where it's bound)", "methods_and_checks": ["r²SCAN forms and saddles in the DFT code, from a learned potential's search, with the other methods as single points on those structures, scaled to their own lattices. They're at 0 K, with one defect in a small periodic cell. Each activation energy counts from the lowest state in its own cell, so a boundary that binds the mover can have a higher one than the crystal and still carry more. H, B, C, N and O were made to travel only as interstitials. This sort missed its lab check, of activation energies in metals. Differences between guests in one metal were off by 0.41 eV, or 148% of their measured size. Differences between metals' self-diffusion were off by 0.50 eV, or 54% of their measured size. Most guests' measurements are of the triple product, which includes segregation, and were compared with the route's top over the guest in the perfect crystal. The median of three of our higher-energy boundaries stood for a polycrystal. Each was taken in its easiest direction, though a real polycrystal needs the harder ones too."], "members": [{"member": "Σ9 (221)[1-10] symmetric tilt boundary", "r²SCAN": -0.33, "PBEsol": -0.36, "RPBE": -0.28}, {"member": "Σ5 (310)[001] symmetric tilt boundary", "note": "For Se as an interstitial, or on a site beside an interstitial Ag atom, at the boundary: its highest hop along [001] moves 5 atoms at once, by 8.5 Å in all, in a cell only 10.5 Å wide, so its barrier may depend on that width.", "r²SCAN": -0.51, "PBEsol": -0.51, "RPBE": -0.43}, {"member": "Σ5 (210)[001] symmetric tilt boundary", "note": "This cell has three times the area of our usual one for this boundary, in which a defect can join its own image, so other movers' values in that one aren't strictly comparable.", "r²SCAN": -0.42, "PBEsol": -0.46, "RPBE": -0.35}], "agreement": {"margin": 0.05, "all methods": {"on_each_member's_sign": {"agree": 3, "disagree": 0}, "on_each_pair's_order": {"agree": 2, "disagree": 0, "too_close_to_tell": 1}}, "PBEsol against r²SCAN": {"on_each_member's_sign": {"agree": 3, "disagree": 0}, "on_each_pair's_order": {"agree": 2, "disagree": 0, "too_close_to_tell": 1}, "mean_difference": -0.0233, "mean_absolute_difference_as_percent_of_the_mean_size": 5.6, "mean_absolute_difference_in_changes_between_members_as_percent_of_their_mean_size": 22.2}, "RPBE against r²SCAN": {"on_each_member's_sign": {"agree": 3, "disagree": 0}, "on_each_pair's_order": {"agree": 3, "disagree": 0}, "mean_difference": 0.0667, "mean_absolute_difference_as_percent_of_the_mean_size": 15.9, "mean_absolute_difference_in_changes_between_members_as_percent_of_their_mean_size": 16.7}}}, {"quantity": "activation energy in the easiest direction less the perfect crystal's, in eV", "methods_and_checks": ["r²SCAN forms and saddles in the DFT code, from a learned potential's search, with the other methods as single points on those structures, scaled to their own lattices. They're at 0 K, with one defect in a small periodic cell. Each activation energy counts from the lowest state in its own cell, so a boundary that binds the mover can have a higher one than the crystal and still carry more. H, B, C, N and O were made to travel only as interstitials. This sort missed its lab check, of activation energies in metals. Differences between guests in one metal were off by 0.41 eV, or 148% of their measured size. Differences between metals' self-diffusion were off by 0.50 eV, or 54% of their measured size. Most guests' measurements are of the triple product, which includes segregation, and were compared with the route's top over the guest in the perfect crystal. The median of three of our higher-energy boundaries stood for a polycrystal. Each was taken in its easiest direction, though a real polycrystal needs the harder ones too."], "members": [{"member": "Σ9 (221)[1-10] symmetric tilt boundary", "r²SCAN": -0.64, "PBEsol": -0.81, "RPBE": -0.52}, {"member": "Σ5 (310)[001] symmetric tilt boundary", "note": "For Se as an interstitial, or on a site beside an interstitial Ag atom, at the boundary: its highest hop along [001] moves 5 atoms at once, by 8.5 Å in all, in a cell only 10.5 Å wide, so its barrier may depend on that width.", "r²SCAN": -0.62, "PBEsol": -0.8, "RPBE": -0.45}, {"member": "Σ5 (210)[001] symmetric tilt boundary", "note": "This cell has three times the area of our usual one for this boundary, in which a defect can join its own image, so other movers' values in that one aren't strictly comparable.", "r²SCAN": -0.46, "PBEsol": -0.61, "RPBE": -0.35}], "agreement": {"margin": 0.05, "all methods": {"on_each_member's_sign": {"agree": 3, "disagree": 0}, "on_each_pair's_order": {"agree": 2, "disagree": 0, "too_close_to_tell": 1}}, "PBEsol against r²SCAN": {"on_each_member's_sign": {"agree": 3, "disagree": 0}, "on_each_pair's_order": {"agree": 2, "disagree": 0, "too_close_to_tell": 1}, "mean_difference": -0.167, "mean_absolute_difference_as_percent_of_the_mean_size": 29.1, "mean_absolute_difference_in_changes_between_members_as_percent_of_their_mean_size": 16.7}, "RPBE against r²SCAN": {"on_each_member's_sign": {"agree": 3, "disagree": 0}, "on_each_pair's_order": {"agree": 2, "disagree": 0, "too_close_to_tell": 1}, "mean_difference": 0.133, "mean_absolute_difference_as_percent_of_the_mean_size": 23.3, "mean_absolute_difference_in_changes_between_members_as_percent_of_their_mean_size": 33.3}}}, {"quantity": "activation energy of that mover's dilute flux in the easiest direction less the perfect crystal's, in eV (with the segregation energy counted)", "methods_and_checks": ["r²SCAN forms and saddles in the DFT code, from a learned potential's search, with the other methods as single points on those structures, scaled to their own lattices. They're at 0 K, with one defect in a small periodic cell. Each activation energy counts from the lowest state in its own cell, so a boundary that binds the mover can have a higher one than the crystal and still carry more. H, B, C, N and O were made to travel only as interstitials. This sort missed its lab check, of activation energies in metals. Differences between guests in one metal were off by 0.41 eV, or 148% of their measured size. Differences between metals' self-diffusion were off by 0.50 eV, or 54% of their measured size. Most guests' measurements are of the triple product, which includes segregation, and were compared with the route's top over the guest in the perfect crystal. The median of three of our higher-energy boundaries stood for a polycrystal. Each was taken in its easiest direction, though a real polycrystal needs the harder ones too."], "members": [{"member": "Σ9 (221)[1-10] symmetric tilt boundary", "r²SCAN": -0.97, "PBEsol": -1.17, "RPBE": -0.8}, {"member": "Σ5 (310)[001] symmetric tilt boundary", "note": "For Se as an interstitial, or on a site beside an interstitial Ag atom, at the boundary: its highest hop along [001] moves 5 atoms at once, by 8.5 Å in all, in a cell only 10.5 Å wide, so its barrier may depend on that width.", "r²SCAN": -1.13, "PBEsol": -1.31, "RPBE": -0.87}, {"member": "Σ5 (210)[001] symmetric tilt boundary", "note": "This cell has three times the area of our usual one for this boundary, in which a defect can join its own image, so other movers' values in that one aren't strictly comparable.", "r²SCAN": -0.87, "PBEsol": -1.08, "RPBE": -0.7}], "agreement": {"margin": 0.05, "all methods": {"on_each_member's_sign": {"agree": 3, "disagree": 0}, "on_each_pair's_order": {"agree": 3, "disagree": 0}}, "PBEsol against r²SCAN": {"on_each_member's_sign": {"agree": 3, "disagree": 0}, "on_each_pair's_order": {"agree": 3, "disagree": 0}, "mean_difference": -0.197, "mean_absolute_difference_as_percent_of_the_mean_size": 19.9, "mean_absolute_difference_in_changes_between_members_as_percent_of_their_mean_size": 11.5}, "RPBE against r²SCAN": {"on_each_member's_sign": {"agree": 3, "disagree": 0}, "on_each_pair's_order": {"agree": 3, "disagree": 0}, "mean_difference": 0.2, "mean_absolute_difference_as_percent_of_the_mean_size": 20.2, "mean_absolute_difference_in_changes_between_members_as_percent_of_their_mean_size": 34.6}}}]}